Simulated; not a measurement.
{"film": "amorphous In–Ga–Zn oxide (In:Ga:Zn = 2:1:3)", "defect": "one F in place of an O", "series": "F atoms in place of O in amorphous In–Ga–Zn oxide (In:Ga:Zn = 2:1:3), from site to site", "method": "Plane-wave PAW DFT in our DFT code, at the one k-point (¼, ¼, ¼) and at the film's own fixed lattice. r²SCAN found the structures, with the middle of a smooth cutoff at 330 eV in the searches and then at 540 eV. HSE06, DD-PBE0 and HISS are single points at those structures, at 510 eV. DD-PBE0 has 1/ε∞ = 0.26 of exact exchange, by the film's calculated ε∞, and HISS is a double range-separated hybrid. An even number of electrons was relaxed without spin, and then tested for a lower magnetic state in r²SCAN, but not in the hybrids. \"HSE06, relaxed\" is no single point, but has each structure converged again in HSE06. At each charge DFT relaxed starting structures about the site. Where a first round of those gave a form of the wanted sort, with an even number of electrons, a learned potential proposed more. The lowest form of that sort was taken, which needn't be the lowest in the cell. Where hops were searched, it then settled, step by step, into any lower minimum that it reaches with its charge kept, either over less than 0.2 eV or, if that minimum is no hop away, by a way no higher than its lowest hop. The film wasn't annealed about it. At +1 it's the ion F⁻ at the chosen O's site, or within 2.5 Å of it. At −1, r²SCAN searched for a form that traps two further electrons on metals, of which one lies within 4.2 Å of that site or of the ion. Where there is none, or the level (+1/−1) lies over the conduction edge, it's a shallow donor as far as this search shows, and any such trap is at most metastable. Its starts had the ion at or beside its site, so that form and level are for an ion that has had no time to diffuse away. Parting into a neutral vacancy and a distant ion is often lower, and is estimated apart, where both were calculated. That adds the vacancy's formation energy to that of the added ion that is its cell's lowest in r²SCAN, with no interaction or barrier. Charge 0 wasn't searched, since all three traps of one electron that we tested gave it to the band in a larger cell. A hop moves the defect by over 1.5 Å, or changes which anions are bonded to each other. It keeps its charge all the way, and in r²SCAN has a barrier back of at least 0.15 eV. Ways on which the charge leaves for a band weren't aimed at, and don't count. A move of under 2.5 Å counts only if the ion both loses a metal and gains one. Changing places with an O was hardly searched. A hop may only cross the void that it's in, and leaving that can take several times as much, so the lowest doesn't show how mobile it is. Its hops were aimed at places between the film's atoms. Most leave its own site vacant, though an O may move in. Those by way of a second vacancy, which may be far lower, weren't searched. A hop's barrier is r²SCAN's highest saddle over the start, with no zero-point energy or correction for images. Where it has several, those within 0.1 eV of that one were tested too, and some lower ones, as where its prefactor is large. Its rate adds the waiting time over any of them that lengthens the wait by a quarter or more in some method. An untested one may still be the slowest. A rate is along that one way, and counts no time in any minimum but the start. A hop's end may fall further. A single hop may be undone, so these aren't the activation energies of diffusion. Climbing-image nudged elastic bands (NEBs) ran towards the likeliest neighbouring minima. A saddle was sought at each hump, and any that converged was relaxed down both sides, until saddles, or NEBs with no hump, joined the two ends, or a few rounds had run. The lowest hops found are given, with each sort of end in turn. Rates are from harmonic transition-state theory with quantum modes and no thermal expansion, times Skodje and Truhlar's tunnelling factor for a parabolic barrier. A prefactor is one saddle's rate divided by exp(−barrier/kT), so it includes the zero-point energy, which the barrier leaves out. Every method's rate has r²SCAN's prefactor, in which any other mode within 15 cm⁻¹ of zero counts as 15. The modes are the whole cell's, at the lower cutoff. Structures and charges are r²SCAN's. A way that was still unjoined after a few rounds of NEBs was dropped, unless those put it under every joined hop, in which case more were run. In, Ga and Zn count as bonded to O, F or N within 2.65, 2.35 and 2.5 Å, and to Cl within 0.35 more. Two anions are bonded within 2.1 Å, or 2.3 with Cl. A metal's count of O leaves out an added O₂. Its bond to O is broken or made if it passes that length by 0.15 Å on both sides.", "film's_making": "The film is modelled by 7 cubic, periodic and stoichiometric cells of 162 atoms, with no surface and no hydrogen of their own. A learned potential cooled each from a melt, at 10 K/ps from 1,900 to 700 K, at no pressure. 3 more of this film's cells were dropped for beginning to crystallise. r²SCAN relaxed the cells to zero pressure, though a cube keeps a shear stress of about 1 GPa, and aged them: it put a vacancy (neutral, and +2) or a proton at each O, or a hydride beside each metal atom, relaxed, undid that and relaxed again, and kept any form that was over 0.04 eV lower with no O–O or metal–metal bond. A wider search can still find lower ones. A sputtered or ALD film isn't made so, and its structure may differ.", "known_errors": "At 14 sites of seven such defects in two compositions, r²SCAN's search was repeated with about twice the starts and paths. Two, of F and Cl in an O's place, found lower starts and hadn't ended. Of the others' 14 lowest barriers, eight stayed within 0.05 eV, and six fell, by 3 to 23%, so a lower hop is often missed. Converged again in cells four times as large, in r²SCAN at the lower cutoff, 13 barriers moved by 0.06 eV (root mean square; 4% of their mean), and one of them by about 20%. Another, which moves 26 atoms, didn't converge there. At the same structures, 94 r²SCAN barriers, none of them O₂'s, differed in VASP by 0.05 eV (root mean square; 4% of their mean), and the oxide ion's by 9%. Against the RPA at the same structures, 131 barriers of F, Cl, N₂ and the oxide ion differed by 8% in r²SCAN, 4% in HSE06, 5% in DD-PBE0 and 14% in HISS (root mean squares, over their mean of 1.3 eV). These defects' prefactors weren't tested, and nor was the harmonic approximation.", "lab_check": "We know of no measured barrier or rate that is surely this defect's, so these values are unchecked.", "cell": {"atoms": "In24 Ga12 Zn36 O90", "side_Å": 12.63, "film's_density_g/cm³": 6.06}, "site": "cell 2, site 155 (InGaZn2), an O that was chosen at random, apart from its cell's others", "charges": [{"charge": "+1", "start": {"it_is": "a fluoride ion", "its_anions": [{"atom": "F", "its_metals_(and_how_many_O_each_has)": "Ga at 1.93 Å (3 O), Zn at 2.15 Å (3 O), Zn at 2.33 Å (3 O), In at 2.63 Å (5 O)", "Bader_charge_e": -0.8}]}, "search": "18 relaxations at neighbouring places, 15 NEBs and 18 saddles, some of which may be the same", "hops": [{"hop": "F moves to another place", "its_move_Å": 2.44, "its_metals": {"kept": "In", "lost": "GaZn2", "gained": "In2"}, "from_its_site_at_the_start_and_the_end_Å": [0.1, 2.4], "an_O_ends_within_1_Å_of_where_it_was": true, "saddles_on_the_way": 4, "at_the_highest": "a rearrangement on the way", "film's_change": {"furthest_move": "O by 2.77 Å", "move_over_0.5_Å": "5 O, 1 F, 3 In and 1 Zn", "bonds_broken": "7 In–O, 1 Ga–O and 3 Zn–O", "bonds_made": "4 In–O, 2 Ga–O and 4 Zn–O"}, "saddle": {"its_unstable_mode_moves_most": "O", "its_anions": [{"atom": "F", "its_metals_(and_how_many_O_each_has)": "In at 2.19 Å (5 O), Zn at 2.20 Å (4 O)", "Bader_charge_e": -0.81}], "moving_O's_metals": "Ga at 1.85 Å (4 O), Zn at 1.91 Å (4 O), Zn at 2.01 Å (4 O)", "atoms_within_3.5_Å_of_the_moving_O_xyz": "O 0.00 0.00 0.00; Ga 1.31 0.31 -1.27; Zn -1.60 -0.86 -0.59; Zn 0.40 0.87 1.77; F 2.29 0.20 0.86; In 1.65 -1.84 1.33; O 1.15 2.19 -1.33; Zn -0.63 2.65 -0.82; O -1.64 1.34 2.26; O 1.09 -0.61 -2.89; O -1.85 -0.35 -2.54; O -2.94 -1.06 0.78; O -0.52 -2.62 1.82; O 1.16 -0.63 3.01; O -1.40 -2.67 -1.31; O 1.39 -2.99 -0.31"}, "end": {"it_is": "a fluoride ion", "its_anions": [{"atom": "F", "its_metals_(and_how_many_O_each_has)": "In at 2.27 Å (5 O), In at 2.32 Å (4 O), In at 2.44 Å (4 O)", "Bader_charge_e": -0.8}]}, "end_over_the_start_eV": {"r²SCAN": -0.38, "HSE06": -0.41, "DD-PBE0": -0.42, "HISS": -0.49, "HSE06, relaxed": -0.4}, "barrier_eV": {"r²SCAN": 0.45, "HSE06": 0.52, "DD-PBE0": 0.52, "HISS": 0.65, "HSE06, relaxed": 0.49}, "barrier's_range_across_methods": {"eV": 0.2, "percent_of_their_mean": 38}, "notes": ["It has no rates, as the start or the saddle has another imaginary mode, or the saddle none."]}], "barriers_of_the_other_hops_that_were_found,_in_r²SCAN_at_the_lower_cutoff_eV": [1.07, 1.29, 2.16, 2.78], "notes": ["r²SCAN's search also met a minimum 0.85 eV under the start, with the defect 2.9 Å away and 5 of the atoms moved by over 0.5 Å."]}], "note_on_the_runs": "A run of rough relaxations has up to four, with the time of all and the steps of the longest.", "run_times": ["rough r²SCAN relaxations of a search, in our DFT code, 5 runs (162 atoms): 441 to 1,373 s each on 4 vCPUs (AMD EPYC, AMD EPYC 9755, Intel Xeon).", "rough r²SCAN bands, with their saddles and descents, in our DFT code, 15 runs (162 atoms): 214 to 3,146 s each on 4 vCPUs (AMD EPYC, AMD EPYC 9755, Intel Xeon).", "r²SCAN saddle search and single point, in our DFT code (162 atoms): 568 s on 8 vCPUs (Intel Xeon).", "single points in HSE06, DD-PBE0, HISS, with the search for lower states, in our DFT code (162 atoms): 599 s on 16 vCPUs (AMD EPYC).", "HSE06 saddle search and single point, in our DFT code (162 atoms): 2,912 s on 16 vCPUs (Intel Xeon).", "r²SCAN relaxation and single point, in our DFT code (162 atoms): 353 s on 8 vCPUs (Intel Xeon).", "single points in HSE06, DD-PBE0, HISS, with the search for lower states, in our DFT code (162 atoms): 47 s on one H100.", "HSE06 relaxation and single point, in our DFT code (162 atoms): 23 s on one H100.", "the whole cell's rough r²SCAN force constants, by finite differences, in our DFT code, 2 runs (162 atoms): 12,644 to 15,636 s each on 4 vCPUs (AMD EPYC)."]}